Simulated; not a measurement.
{"property": "local vibrational modes of a defect", "host": "In₀.₅Ga₀.₅As, with In and Ga in alternate (001) planes (the real alloy is mostly random)", "formula": "InGaAs2", "defect": "a vacancy of As paired with an interstitial H", "symbol": "v_As–H_i", "charge": "0", "space_group_of_the_host": "P-4m2", "series": ["Local modes of an interstitial H paired with another defect, in In₀.₅Ga₀.₅As, with In and Ga in alternate (001) planes (the real alloy is mostly random)", "Local modes of v_As–H_i in In₀.₅Ga₀.₅As, with In and Ga in alternate (001) planes (the real alloy is mostly random), by charge", "Local modes of v_As–H_i(0) across hosts"], "method": "Every value is calculated by DFT, and not measured, in the plane-wave PAW program VASP 6.6.1, and is in the meta-GGA r²SCAN unless it's under another method's name. The cell has 64 sites, on the lattice of r²SCAN in our DFT code, with a shifted 2×2×2 k-mesh, a cutoff of 500 eV and the PAW files As_GW, Ga_d_GW, H_GW and In_d. Each run began with a rough one in PBEsol. The form and spin that it starts from were the lowest at this charge in HSE06, in a search of many sites, shapes and spins in our DFT code, on an earlier build, in which this charge is stable for some Fermi levels. That leaves out states whose carrier spreads into the host's bands. Such a search misses a lower form in about 4% of cases. r²SCAN relaxed that start, and moved the light atom (H#1) by ±0.02 Å along three axes. The other force constants began as the perfect supercell's in r²SCAN, with guessed springs for new bonds. Those that a local mode needs were then calculated, by further moves along it, until at least 95% of it lay along calculated moves. That analysis is by our own code. To compare methods, r²SCAN, the screened hybrid HSE06 and the GGAs PBEsol and RPBE were each set to relax the defect in a cell of 64 sites with one k-point, and to move it there along the highest of those modes, up to three (only the highest of a degenerate set), allowing for a small change in their shape. All keep that one lattice. Each method's own would change its values. A stretch's anharmonic levels solve Schrödinger's equation on r²SCAN's curve along that mode alone. That leaves out its coupling to bends, rotation and the neighbours' own motion, which matters most for H between two atoms or in a strong hydrogen bond. There is no dispersion term, spin–orbit coupling, temperature or zero-point expansion of the lattice.", "lab_check": "For modes of H, r²SCAN passed a check against 43 measured lines, mostly stretches, in Si, Ge, III–V and II–VI compounds and oxides. Taking the anharmonic fundamental where one is given, it was 3.3% off on average and 12% at worst, and its changes between defects in one host were 15% off, with the right sign in all 61 that were over 3%. Ten of those stretches have only a harmonic value, which was 5% too high on average. With the same anharmonic shifts, HSE06 was about 4% off (mostly too high), PBEsol 6% (mostly too low) and RPBE 3%. Over both H and heavier atoms, 45 isotope shifts were 4.6% off. Most of the measured lines were read in abstracts, reviews and tables, and no mode in a gap of the host's bands was among them.", "known_error": "No larger cell was tried in this host. In silicon, a cell of this size with this k-mesh mostly gave wavenumbers up to 3% lower than one of 216 sites, and another structure for H beside Pt or Ag. Harder PAW files at 950 eV changed 115 defects' modes by 0.5% on average and 7% at most. Moving every atom changed three defects' by at most 0.2%. A mode near a band's edge can count as local in one cell and not in another, and one can be missed if it's weakly localised, above all in a gap, or if it lies mostly on a displaced neighbour. Under 1,000 cm⁻¹ HSE06's values, which come from its forces, are now and then rough. ", "definitions": "A local mode here lies outside the perfect crystal's phonon bands (over 1% above their top, or in a gap and 2.5% clear of them), and has at least 30% of its kinetic energy on the light atoms and their neighbours. The defect's other atoms may have modes of their own, which are given apart, and only where they were calculated and lie over 2% above the bands. The point group is that of the atoms within about 3 Å of the defect, to 0.05 Å. Modes that it makes degenerate are given as one, at their mean, since the cell's shape and its k-points can split them, and can lower the point group too. Wavenumbers are harmonic unless they're called anharmonic, and are for each element's commonest isotope. Whether a mode shows in infrared absorption or Raman scattering isn't calculated. A light atom's force constants and own wavenumbers are with every other atom held, along its three principal axes, and aren't lines of a spectrum. Its quartiles are those of the wavenumbers among which its kinetic energy along that axis is shared once all atoms move. Inside the host's bands these are rough, since they rest mostly on the perfect crystal's force constants, and are no sharp lines. A small v is a vacancy.", "notes": ["The perfect host's force constants were partly calculated with the PAW file In_d_GW in place of In_d.", "In the search r²SCAN preferred a somewhat different structure, so in r²SCAN this one may be metastable."], "structure_in_r²SCAN": {"shape": "One H lies between the sites, with 1 Ga at 1.56 Å. A 4-fold site of As is empty, 1.07 Å from the H. Of the host's other atoms, these have drawn together: In–In from 4.15 to 2.99 Å.", "point_group": "Cs", "atoms_Å": {"H#1": "0.000 0.000 0.000", "Ga#2": "-0.001 -1.299 -0.871"}, "largest_force_left_eV/Å": 0.007}, "electrons_in_r²SCAN": {"net_spin_μB": 0, "least_gap_within_one_spin_at_the_k_point_eV": 1.03, "energies_of_other_net_spins_above_it_unrelaxed_with_64_sites_and_one_k_point_eV": {"2 μB": 1.47}}, "top_of_the_host's_phonon_bands_in_r²SCAN": "267 cm⁻¹, from the force constants of a perfect cell of 216 sites. Those lack the long-range field of the longest longitudinal optical waves, which may lie higher, or in a gap. Without that field a gap among the optical bands can also close, and a mode in it then isn't listed.", "local_modes": [{"r²SCAN_wavenumber_cm⁻¹": 1880, "degeneracy": 1, "lies": "604% above the host's phonon bands", "motion": "It mainly stretches Ga#2–H#1.", "shares_of_its_kinetic_energy": {"H#1": 0.99}, "moves_for_a_longest_of_1": {"H#1": "0.00 0.82 0.57"}, "changes_of_bonds_with_those_moves": {"H#1–Ga#2": 1.01}, "direction_of_H#1's_move": "55° from the c axis", "isotopes_in_r²SCAN": [{"change": "D in place of H at H#1", "wavenumber_cm⁻¹": 1338, "shift_cm⁻¹": -542.2, "ratio_of_H's_to_D's": 1.405}], "anharmonic_in_r²SCAN": {"fundamental_cm⁻¹": 1799, "change_from_the_harmonic_%": -4.3, "first_overtone_cm⁻¹": 3518, "fundamental_with_D_cm⁻¹": 1297, "ratio_of_H's_to_D's": 1.387, "change_in_Ga#2–H#1_in_Å_and_energy_in_eV": ["-0.342 1.330", "-0.171 0.248", "0.000 0.000", "0.171 0.145", "0.342 0.455", "0.513 0.809"]}, "by_method_with_64_sites_and_one_k_point_cm⁻¹": {"r²SCAN": 1824, "HSE06": 1836, "PBEsol": 1713, "RPBE": 1752}, "methods'_range_as_%_of_their_mean": 6.9}, {"r²SCAN_wavenumber_cm⁻¹": 513, "degeneracy": 1, "lies": "92% above the host's phonon bands", "motion": "H#1 moves across its bond to Ga#2: a bend, or wag.", "shares_of_its_kinetic_energy": {"H#1": 0.97}, "moves_for_a_longest_of_1": {"H#1": "1.00 0.00 0.00"}, "direction_of_H#1's_move": "90° from the c axis", "isotopes_in_r²SCAN": [{"change": "D in place of H at H#1", "wavenumber_cm⁻¹": 369, "shift_cm⁻¹": -143.9, "ratio_of_H's_to_D's": 1.39}], "note": "In a cell of 64 sites with one k-point it changed its shape, or by over 6%, so its value is less sure, and the methods aren't compared on it."}, {"r²SCAN_wavenumber_cm⁻¹": 491, "degeneracy": 1, "lies": "84% above the host's phonon bands", "motion": "H#1 moves across its bond to Ga#2: a bend, or wag.", "shares_of_its_kinetic_energy": {"H#1": 0.96}, "moves_for_a_longest_of_1": {"H#1": "0.00 0.57 -0.82"}, "direction_of_H#1's_move": "34° from the c axis", "isotopes_in_r²SCAN": [{"change": "D in place of H at H#1", "wavenumber_cm⁻¹": 355, "shift_cm⁻¹": -136.2, "ratio_of_H's_to_D's": 1.384}], "by_method_with_64_sites_and_one_k_point_cm⁻¹": {"r²SCAN": 519, "HSE06": 527, "PBEsol": 489, "RPBE": 491}, "methods'_range_as_%_of_their_mean": 7.6}], "light_atoms_in_r²SCAN": [{"atom": "H#1", "neighbours_Å": {"Ga#2": 1.564}, "principal_axes": [{"axis": "0.00 0.82 0.57", "force_constant_eV/Å²": 12.9, "own_wavenumber_cm⁻¹": 1869, "quartiles_cm⁻¹": [1880, 1880, 1880]}, {"axis": "1.00 0.00 0.00", "force_constant_eV/Å²": 0.95, "own_wavenumber_cm⁻¹": 506, "quartiles_cm⁻¹": [510, 510, 510]}, {"axis": "0.00 0.57 -0.82", "force_constant_eV/Å²": 0.86, "own_wavenumber_cm⁻¹": 483, "quartiles_cm⁻¹": [490, 490, 490]}], "harmonic_zero_point_energy_saved_by_D_meV": 51}], "bonds_by_method_with_64_sites_and_one_k_point_Å": {"H#1–Ga#2": {"r²SCAN": 1.573, "HSE06": 1.573, "PBEsol": 1.591, "RPBE": 1.587}}, "host_crystal": {"primitive_cell_Å": ["4.1530 0.0000 0.0000", "0.0000 4.1530 0.0000", "0.0000 0.0000 5.9224"], "supercell_matrices": {"64 sites": [[2, -2, 0], [2, 2, 0], [0, 0, 2]]}}, "run_times": ["r²SCAN relaxation, force constants and local modes, in VASP, in the small cell, on a 2×2×2 k-mesh (64 atoms): 6,673 s on 32 vCPUs (Intel Xeon).", "r²SCAN relaxation and displacements, in VASP, in the small cell (64 atoms): 1,607 s on 16 vCPUs (AMD EPYC).", "HSE06 relaxation and displacements, in VASP, in the small cell (64 atoms): 3,649 s on 32 vCPUs (AMD EPYC).", "PBEsol relaxation and displacements, in VASP, in the small cell (64 atoms): 1,000 s on 16 vCPUs (AMD EPYC).", "RPBE relaxation and displacements, in VASP, in the small cell (64 atoms): 456 s on 16 vCPUs (AMD EPYC).", "r²SCAN single point at another spin, in VASP, in the small cell (64 atoms): 128 s on 32 vCPUs (Intel Xeon)."]}